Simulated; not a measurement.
{"material": "P6/mmm YSi₂(11-20) on Pbam Pb₃O₄(110)", "family": "metals on semiconductors and insulators", "design": {"substrate": "Pb3O4", "film": "YSi2 P6/mmm", "fit": 1}, "method": "One abrupt interface between two stoichiometric slabs in vacuum, at 0 K, with the film strained to the substrate. Indices are on the axes of each space group's standard setting. Each crystal was relaxed beforehand in r²SCAN+rVV10 in VASP. The learned potential PET-MAD ranked its faces and endings, and with D3 chose the arrangement, and but for magnetic metals and some other magnets set the film's thinning and inner displacements and each slab's far face, which DFT holds as they are. r²SCAN+rVV10 in our DFT code (PAW, 480 eV, dipole correction) relaxed up to 6 Å on each side of the interface, and the same atoms of each slab alone, for up to three pairs of endings. The values are those of the pair with the highest work of separation less the cost of its two cuts, which is the potential's less what the bare slabs gain in DFT. Band edges are those of the unstrained bulk crystals in HSE06, plus any spin–orbit shift from r²SCAN in VASP, lined up by the atoms' potentials in each slab's middle, and followed to the interface along any field there.", "check_against_measurements": {"summary": "The barriers were compared with published measurements on 249 pairs, whatever face was measured and with a pair's two barriers related by its measured gap, and were 0.45 eV off for electrons and 0.53 for holes (root mean square), with the largest misses on wide gaps. Their differences between two substrates under one metal beat predicting none, though for electrons only narrowly without the gaps of over 5 eV, but those between two metals on one substrate didn't: they were 0.44 eV off against 0.38, though 70% of those measured at 0.2 eV or more had the right sign. The works were compared with those of 62 pairs, mostly from liquid drops on ceramics or glass and then raised by 28% (the median by which the solid metals' calculated surface energies exceed their liquids' measured surface tensions), and were 0.76 J/m² too high on average, most of all on nitrides, SiC and diamond, and their differences were worse than predicting none (1.04 against 0.54 J/m²). The dipole is unchecked. Where two metals' barriers were calculated to differ by 0.65 eV or more, the measured difference was typically a third of that, so a ranking of metals is the calculation's, and may not hold in real contacts. The 25 electron barriers that were calculated at 0.6 eV or less, with 1.5 eV or more for holes, were 0.5 eV too low on average. About a fifth of the library was added after this comparison: most of its magnets, ordered alloys and semimetals, every crystal of over 24 atoms, and those with Pr, Nd or a noble gas. Eleven electron barriers with those metals, seven of them Cr's, were then 0.77 eV off, or 0.43 without Cr on BN, which was 2.2 eV too low. Three more were stopped unfinished.", "properties": {"electron barrier": {"bar": "missed, with an error in a change of substrate of 0.63 eV, against a bar of 0.40 and 1.31 for predicting no change", "least_change_taken_as_resolved": "0.65 eV"}, "hole barrier": {"bar": "missed, with an error in a change of substrate of 0.80 eV, against a bar of 0.40 and 1.71 for predicting no change", "least_change_taken_as_resolved": "0.8 eV"}}, "failed": {"a barrier's change between two metals on one substrate": "an error of 0.44 eV, against a bar of 0.40 and 0.38 for predicting no change", "work of separation": "an error in a change of 1.04 J/m², against a bar of 0.45 and 0.54 for predicting no change"}}, "known_limit": "Against measurements of liquid metals on crystals with a gap, this method's works of separation did worse than predicting no change. They are those of ideal, clean faces, and can be many times the measured ones, above all on diamond, SiC and nitrides.", "warnings": ["Nothing tests how far the two crystals would react in time, or whether this interface could be grown. Other faces, endings or oxygen contents can give very different values."], "caution": "Some of these results are doubtful; see the notes after them.", "substrate": {"formula": "Pb3O4", "space_group": "Pbam", "lattice_lengths_A": [6.808, 9.883, 3.439], "face": "(110)", "cells_in_the_ending": 1, "outer_planes_before_relaxing": "Pb₂O, O at 0.5 Å, O₂ at 1.6 Å, Pb₂O at 2.0 Å", "on_the_relaxed_bare_face": "each element's outermost atom lies at a depth of 0.0 Å for O and 0.1 Å for Pb", "hse06_gap_eV": 1.74, "r2scan_rvv10_gap_without_spin_orbit_coupling_eV": 1.23, "spin_orbit_coupling_included": true, "bare_ionisation_energy_eV": 5.57, "bare_electron_affinity_eV": 3.83}, "film": {"formula": "YSi2", "space_group": "P6/mmm", "lattice_lengths_A": [4.067, 4.067, 3.975], "face": "(11-20)", "cells_in_the_ending": 1, "outer_planes_before_relaxing": "YSi₂, YSi₂ at 2.0 Å", "on_the_relaxed_bare_face": "each element's outermost atom lies at a depth of 0.0 Å for Si and 0.3 Å for Y", "note": "The lattice lengths are the unstrained crystal's, and the bare levels the strained film's.", "bare_work_function_eV": 3.79}, "fit": "3 cells of YSi₂(11-20) on 2 of Pb₃O₄(110), with [1-100] along [001], in 82.5 Å² and 166 atoms; the film is strained by +0.6% and −2.4% in the plane and +1.7% along its normal", "values": {"electron_barrier_eV": 0.52, "hole_barrier_eV": 1.22, "work_of_separation_J_per_m2": 1.3, "shortest_distance_across_A": 1.66, "interface_dipole_eV": -0.56}, "standard_errors": {}, "definitions": {"electron_barrier_eV": "The substrate's conduction edge less the Fermi level.", "hole_barrier_eV": "The Fermi level less the substrate's valence edge.", "work_of_separation_J_per_m2": "The energy to part the interface into two relaxed slabs, with the film still strained.", "shortest_distance_across_A": "The shortest distance between an atom of the substrate and one of the film.", "interface_dipole_eV": "How far joining raises the film's levels against the substrate's, from where a common vacuum level puts them."}, "search": ["the learned potential PET-MAD, with D3's dispersion, relaxed 32 placings, and has a work of separation of 1.30 J/m² for this one", "Pb₃O₄ ends, before relaxing and in one cell of its face, in Pb₂O, O at 0.5 Å, O₂ at 1.6 Å, Pb₂O at 2.0 Å", "YSi₂ ends, before relaxing and in one cell of its face, in YSi₂, YSi₂ at 2.0 Å"], "other_endings": [], "bonding": "shortest distance across 1.66 Å (Si–O, the film's atom first); contacts within 1.17 times their covalent radii and 0.7 Å of both atoms' shortest: Si–O 1.2 per nm² at 1.66 Å, Y–O 3.6 per nm² at 2.01–2.27 Å", "structure": {"cell_A": [[6.878, 0.0, 0.0], [0.0, 12.001, 0.0], [0.0, 0.0, 48.0]], "symbols": "O Pb Pb O O O Pb Pb O O O Pb Pb O O Pb Pb O O O Pb Pb O O O Pb Pb O O Pb Pb O O O Pb Pb O O O Pb Pb O O Pb Pb O O O Pb Pb O O O Pb Pb O O Pb Pb O O O Pb Pb O O O Pb Pb O O Pb Pb O O O Pb Pb O O O Pb Pb O O Pb Pb O O O Pb Pb O O O Pb Pb O O Pb Pb O O O Pb Pb O O O Pb Pb O Y Si Si Y Si Si Y Si Si Y Si Si Y Si Si Y Si Si Y Si Si Y Si Si Y Si Si Y Si Si Y Si Si Y Si Si Y Si Si Y Si Si Y Si Si Y Si Si Y Si Si Y Si Si", "substrate_atoms": 112, "positions_from_the_learned_potential_A": [[6.88, 10.56, 7.28], [1.72, 3.04, 7.42], [1.72, 9.08, 7.5], [1.72, 5.42, 7.77], [1.72, 1.0, 8.75], [0.0, 3.39, 8.87], [6.88, 11.63, 9.11], [0.0, 5.6, 9.11], [6.88, 7.76, 9.39], [1.72, 10.24, 9.53], [1.72, 5.71, 10.57], [1.72, 2.17, 10.89], [1.72, 8.1, 10.94], [0.0, 0.59, 11.04], [0.0, 6.72, 12.84], [1.72, 11.21, 12.96], [1.72, 5.15, 13.04], [1.72, 1.62, 13.34], [1.72, 9.09, 14.35], [0.0, 11.58, 14.5], [0.0, 7.72, 14.76], [0.0, 1.72, 14.76], [0.0, 3.87, 15.01], [1.72, 6.36, 15.16], [1.72, 1.83, 16.17], [1.72, 10.3, 16.47], [1.72, 4.24, 16.56], [0.0, 8.73, 16.67], [0.0, 2.86, 18.45], [1.72, 7.34, 18.56], [1.72, 1.28, 18.65], [1.72, 9.76, 18.95], [1.72, 5.22, 19.96], [0.0, 7.71, 20.11], [0.0, 3.86, 20.36], [0.0, 9.86, 20.36], [0.0, 0.01, 20.62], [1.72, 2.5, 20.77], [1.72, 9.97, 21.78], [1.72, 6.44, 22.08], [1.72, 0.38, 22.16], [0.0, 4.86, 22.28], [0.04, 10.9, 24.17], [1.78, 3.45, 24.07], [1.76, 9.42, 24.15], [1.76, 5.78, 24.62], [1.91, 1.4, 25.5], [6.86, 3.72, 25.56], [0.06, 11.92, 26.19], [0.01, 5.92, 26.05], [6.76, 8.08, 26.39], [1.93, 10.5, 26.41], [1.63, 5.81, 27.46], [1.86, 2.68, 27.41], [1.69, 8.68, 27.75], [6.38, 0.33, 29.41], [3.44, 10.56, 7.28], [5.16, 3.04, 7.42], [5.16, 9.08, 7.5], [5.16, 5.42, 7.77], [5.16, 1.0, 8.75], [3.44, 3.39, 8.87], [3.44, 11.63, 9.11], [3.44, 5.6, 9.11], [3.44, 7.76, 9.39], [5.16, 10.24, 9.53], [5.16, 5.71, 10.57], [5.16, 2.17, 10.89], [5.16, 8.1, 10.94], [3.44, 0.59, 11.04], [3.44, 6.72, 12.84], [5.16, 11.21, 12.96], [5.16, 5.15, 13.04], [5.16, 1.62, 13.34], [5.16, 9.09, 14.35], [3.44, 11.58, 14.5], [3.44, 7.72, 14.76], [3.44, 1.72, 14.76], [3.44, 3.87, 15.01], [5.16, 6.36, 15.16], [5.16, 1.83, 16.17], [5.16, 10.3, 16.47], [5.16, 4.24, 16.56], [3.44, 8.73, 16.67], [3.44, 2.86, 18.45], [5.16, 7.34, 18.56], [5.16, 1.28, 18.65], [5.16, 9.76, 18.95], [5.16, 5.22, 19.96], [3.44, 7.71, 20.11], [3.44, 3.86, 20.36], [3.44, 9.86, 20.36], [3.44, 0.01, 20.62], [5.16, 2.5, 20.77], [5.16, 9.97, 21.78], [5.16, 6.44, 22.08], [5.16, 0.38, 22.16], [3.44, 4.86, 22.28], [3.46, 10.95, 23.97], [5.19, 3.54, 23.87], [5.2, 9.41, 24.13], [5.11, 5.8, 24.75], [5.02, 1.42, 25.34], [3.45, 3.72, 26.04], [3.48, 11.97, 25.88], [3.38, 5.9, 26.15], [3.45, 7.99, 26.42], [5.0, 10.5, 26.37], [5.14, 5.63, 27.68], [5.3, 2.75, 27.1], [5.09, 8.78, 27.68], [3.57, 1.1, 27.92], [1.47, 1.05, 40.44], [6.1, 3.05, 40.72], [3.71, 3.05, 40.72], [4.91, 1.05, 38.64], [2.65, 3.05, 38.62], [0.28, 3.05, 38.62], [1.47, 1.05, 36.55], [6.06, 3.05, 36.58], [3.76, 3.05, 36.57], [4.91, 1.05, 34.54], [2.63, 3.03, 34.51], [0.3, 3.05, 34.51], [1.44, 1.07, 32.5], [6.06, 3.06, 32.44], [3.73, 3.06, 32.42], [4.38, 1.01, 29.86], [2.59, 3.4, 30.42], [0.28, 3.23, 30.41], [1.47, 5.05, 40.44], [6.1, 7.05, 40.72], [3.71, 7.05, 40.72], [4.91, 5.05, 38.64], [2.65, 7.05, 38.62], [0.28, 7.05, 38.62], [1.47, 5.05, 36.55], [6.06, 7.05, 36.58], [3.76, 7.06, 36.57], [4.9, 5.03, 34.6], [2.62, 7.05, 34.56], [0.31, 7.07, 34.56], [1.46, 5.07, 32.6], [6.07, 6.93, 32.52], [3.75, 6.95, 32.53], [5.05, 5.26, 29.73], [2.68, 6.96, 30.46], [0.32, 7.15, 30.5], [1.47, 9.05, 40.44], [6.1, 11.05, 40.72], [3.71, 11.05, 40.72], [4.91, 9.05, 38.64], [2.65, 11.05, 38.62], [0.28, 11.05, 38.62], [1.47, 9.05, 36.55], [6.06, 11.05, 36.58], [3.76, 11.06, 36.57], [4.91, 9.06, 34.54], [2.62, 11.06, 34.54], [0.3, 11.07, 34.52], [1.49, 9.01, 32.61], [6.08, 11.08, 32.43], [3.71, 11.14, 32.46], [4.86, 9.0, 30.79], [2.5, 10.85, 30.46], [0.09, 11.0, 30.15]], "relaxed_positions_A": [[6.88, 10.56, 7.28], [1.72, 3.04, 7.42], [1.72, 9.08, 7.5], [1.72, 5.42, 7.77], [1.72, 1.0, 8.75], [0.0, 3.39, 8.87], [6.88, 11.63, 9.11], [0.0, 5.6, 9.11], [6.88, 7.76, 9.39], [1.72, 10.24, 9.53], [1.72, 5.71, 10.57], [1.72, 2.17, 10.89], [1.72, 8.1, 10.94], [0.0, 0.59, 11.04], [0.0, 6.72, 12.84], [1.72, 11.21, 12.96], [1.72, 5.15, 13.04], [1.72, 1.62, 13.34], [1.72, 9.09, 14.35], [0.0, 11.58, 14.5], [0.0, 7.72, 14.76], [0.0, 1.72, 14.76], [0.0, 3.87, 15.01], [1.72, 6.36, 15.16], [1.72, 1.83, 16.17], [1.72, 10.3, 16.47], [1.72, 4.24, 16.56], [0.0, 8.73, 16.67], [0.0, 2.86, 18.45], [1.72, 7.34, 18.56], [1.72, 1.28, 18.65], [1.72, 9.76, 18.95], [1.72, 5.22, 19.96], [0.0, 7.71, 20.11], [0.0, 3.86, 20.36], [0.0, 9.86, 20.36], [0.0, 0.01, 20.62], [1.72, 2.5, 20.77], [1.72, 9.97, 21.78], [1.72, 6.44, 22.08], [1.72, 0.38, 22.16], [0.0, 4.86, 22.28], [0.11, 11.0, 24.19], [1.71, 3.52, 24.01], [1.8, 9.46, 24.25], [1.83, 5.74, 24.6], [1.91, 1.42, 25.48], [6.85, 3.63, 25.51], [0.13, 11.94, 26.24], [0.08, 6.07, 26.09], [7.0, 8.55, 26.38], [2.08, 10.57, 26.32], [1.96, 6.2, 27.47], [1.94, 2.73, 27.31], [1.94, 8.64, 27.71], [5.83, -0.8, 29.67], [3.44, 10.56, 7.28], [5.16, 3.04, 7.42], [5.16, 9.08, 7.5], [5.16, 5.42, 7.77], [5.16, 1.0, 8.75], [3.44, 3.39, 8.87], [3.44, 11.63, 9.11], [3.44, 5.6, 9.11], [3.44, 7.76, 9.39], [5.16, 10.24, 9.53], [5.16, 5.71, 10.57], [5.16, 2.17, 10.89], [5.16, 8.1, 10.94], [3.44, 0.59, 11.04], [3.44, 6.72, 12.84], [5.16, 11.21, 12.96], [5.16, 5.15, 13.04], [5.16, 1.62, 13.34], [5.16, 9.09, 14.35], [3.44, 11.58, 14.5], [3.44, 7.72, 14.76], [3.44, 1.72, 14.76], [3.44, 3.87, 15.01], [5.16, 6.36, 15.16], [5.16, 1.83, 16.17], [5.16, 10.3, 16.47], [5.16, 4.24, 16.56], [3.44, 8.73, 16.67], [3.44, 2.86, 18.45], [5.16, 7.34, 18.56], [5.16, 1.28, 18.65], [5.16, 9.76, 18.95], [5.16, 5.22, 19.96], [3.44, 7.71, 20.11], [3.44, 3.86, 20.36], [3.44, 9.86, 20.36], [3.44, 0.01, 20.62], [5.16, 2.5, 20.77], [5.16, 9.97, 21.78], [5.16, 6.44, 22.08], [5.16, 0.38, 22.16], [3.44, 4.86, 22.28], [3.53, 10.99, 23.89], [5.12, 3.52, 23.92], [5.27, 9.46, 24.2], [4.93, 5.73, 24.51], [5.13, 1.36, 25.39], [3.53, 3.69, 25.97], [3.54, 12.05, 25.81], [3.51, 5.92, 26.09], [3.74, 8.07, 26.3], [5.05, 10.59, 26.33], [4.84, 5.32, 27.95], [5.41, 2.88, 27.12], [5.28, 8.89, 27.63], [3.53, 1.08, 27.9], [1.49, 1.12, 40.49], [6.13, 3.12, 40.77], [3.73, 3.12, 40.77], [4.93, 1.12, 38.69], [2.67, 3.12, 38.67], [0.3, 3.13, 38.67], [1.49, 1.12, 36.61], [6.08, 3.12, 36.63], [3.78, 3.13, 36.63], [4.93, 1.13, 34.65], [2.64, 3.14, 34.59], [0.32, 3.13, 34.58], [1.42, 1.15, 32.67], [6.01, 3.19, 32.55], [3.7, 3.05, 32.51], [4.34, 0.9, 29.77], [2.5, 3.27, 30.52], [0.15, 2.83, 30.5], [1.49, 5.12, 40.49], [6.13, 7.12, 40.77], [3.73, 7.12, 40.77], [4.93, 5.12, 38.69], [2.67, 7.12, 38.67], [0.3, 7.13, 38.67], [1.49, 5.12, 36.61], [6.08, 7.12, 36.63], [3.78, 7.13, 36.63], [4.9, 5.12, 34.65], [2.61, 7.12, 34.61], [0.31, 7.09, 34.6], [1.46, 5.13, 32.59], [6.07, 7.09, 32.55], [3.75, 7.06, 32.58], [4.85, 5.21, 29.96], [2.69, 7.19, 30.54], [0.3, 7.15, 30.51], [1.49, 9.12, 40.49], [6.13, 11.12, 40.77], [3.73, 11.12, 40.77], [4.93, 9.12, 38.69], [2.67, 11.12, 38.67], [0.3, 11.13, 38.67], [1.49, 9.12, 36.61], [6.08, 11.12, 36.63], [3.78, 11.13, 36.63], [4.93, 9.12, 34.68], [2.71, 11.13, 34.57], [0.4, 11.12, 34.63], [1.47, 9.09, 32.68], [6.02, 11.12, 32.72], [3.66, 11.24, 32.44], [4.95, 9.22, 30.76], [2.41, 10.76, 30.45], [0.25, 11.52, 30.65]], "largest_force_eV_per_A": 0.05}, "notes_on_the_results": {"warnings": ["The joined cell has rearranged, moving an atom of O in Pb₃O₄ by 2.7 Å, and another search could end elsewhere.", "The crystals have begun to react or mix, and the values include that. These atoms have lost at least half of their shortest bonds to their own crystal, and are bonded to the other: 1 O of Pb₃O₄ (from Pb to Si)."]}, "run_times": ["structure search with the learned potential PET-MAD and D3 (166 atoms): 381 s on 16 vCPUs (AMD EPYC).", "r²SCAN+rVV10 potentials and edges of a bulk crystal in our DFT code (14 atoms): 8 s on 16 vCPUs (AMD EPYC).", "HSE06 band edges of a bulk crystal in our DFT code (14 atoms): 11 s on 16 vCPUs (Intel Xeon).", "r²SCAN+rVV10 relaxation of a slab in our DFT code, 3 runs (54 to 166 atoms): 43 to 683 s each on 16 vCPUs (AMD EPYC, Intel Xeon).", "r²SCAN+rVV10 single point of a slab in our DFT code (166 atoms): 270 s on 60 vCPUs (Intel Xeon).", "r²SCAN+rVV10 single point of a slab in our DFT code, 2 runs (54 to 112 atoms): 30 to 146 s each on 16 vCPUs (AMD EPYC)."]}